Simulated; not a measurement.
{"formula": "BaSe2F10", "space_group": "C2/c", "property": "effective masses", "method": {"name": "r²SCAN+rVV10 without spin–orbit coupling or phonons, as the bare bands' conductivity masses, averaged over each edge's carriers at 300 K", "program": "The DFT code and BoltzTraP2 26.3.1"}, "notes": ["The layers lie in the bc plane.", "A carrier's mass is the harmonic mean over directions.", "The distance to the next band is the least at one k-point, among the states within 0.1 eV of the edge.", "Coordinates of k are in the reciprocal axes of the conventional cell.", "The remaining notes are on the crystal's structure and ground state.", "The gap of a halide in r²SCAN+rVV10 is typically 25 to 35% too narrow, by our tests."], "caution": "Some of these results are doubtful; see the notes after them.", "values": {"electron_mass_mₑ": 3.1, "electron_masses_by_direction_mₑ": {"at 3° from a": 2.2, "along b": 3.7, "at 3° from the normal to the ab plane": 4.0}, "electron_mass_within_layers_mₑ": 3.6, "electron_density_of_states_mass_mₑ": 4.4, "effective_density_of_conduction_states_at_300_K_per_cm3": 2.3e+20, "conduction_bottom_at": "near k = (1, 0.3, 0)", "distance_to_the_next_conduction_band_eV": 0.05, "hole_mass_mₑ": 3.8, "hole_masses_by_direction_mₑ": {"at 24° from the normal to the ab plane": 1.5, "along b": 15, "along [10−1]": 24}, "hole_mass_within_layers_mₑ": 5.0, "hole_density_of_states_mass_mₑ": 8.5, "effective_density_of_valence_states_at_300_K_per_cm3": 6.3e+20, "valence_top_at": "near k = (0, 0.11, 0)", "distance_to_the_next_valence_band_eV": 0.0}, "structure": {"cell": {"a": 16.616, "b": 4.703, "c": 10.054, "beta": 112.97}, "sites": [["Ba", "4e", 0, 0.0431, 0.25], ["Se", "8f", 0.1563, 0.4237, 0.5705], ["F", "8f", 0.058, 0.2469, 0.5496], ["F", "8f", 0.0783, 0.4422, 0.8786], ["F", "8f", 0.112, 0.2989, 0.1521], ["F", "8f", 0.1699, 0.0979, 0.4744], ["F", "8f", 0.1985, 0.2433, 0.7399]], "relaxed_in": "r²SCAN+rVV10", "starting_structure": "a guess, made by putting other elements into another crystal's structure, and relaxing or resizing it with learned potentials"}, "ground_state": {"method": "r²SCAN+rVV10", "program": "dft", "energy_above_hull_meV_per_atom": 0, "magnetic_order": "none"}, "notes_on_the_results": {"on_the_method": {"known_error": "We have no test on bands as narrow as its electrons' and holes', whose masses depend strongly on the functional, and whose real carriers often hop as small polarons."}}, "run_times": {"this_property": ["r²SCAN+rVV10 single point with band energies, 6 runs (26 atoms, 36 k-points): from 10 s (bands at 1 k-point) to 33 s (bands at 320 k-points) on 16 vCPUs (AMD EPYC), summing to 2.5 min.", "BoltzTraP2, band interpolation and Boltzmann transport (26 atoms, 7 bands, 555 irreducible k-points): 5 s on 4 vCPUs (Intel Xeon).", "Together these used 40 vCPU-minutes."]}}